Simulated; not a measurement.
{"interface": "Rh(111) under a silica sheet that faces it with 4 Si–H groups", "model": "One (111) layer of cristobalite, Si8O12 in a cell, with four methyl groups on its far side, stands for a low-k film. It takes the lattice of a slab of four metal layers, of which two are held. A real film is amorphous, porous and thicker, and a deposited metal can react with it.", "method": "Plane-wave PAW calculations in the DFT code, at 0 K and with no zero-point energy, in a cell 30 Å high with a dipole correction, and a smooth cutoff centred on 570 eV. The structures were relaxed in r²SCAN+rVV10, with 3×3 k-points and 0.25 eV of Gaussian smearing.", "no_result": "The sheet reacted with the metal in all 5 relaxations, so no work of adhesion of a whole sheet is given. That doesn't mean that it sticks poorly. They began from random placings of the whole sheet near the metal, which the learned potential PET-MAD and D3 relaxed first, unless that broke them all.", "lowest_end": {"bonds_broken": {"Si–H": 4}, "shortest_distance_to_the_metal_A": {"C": 4.96, "H": 1.69, "O": 2.24, "Si": 2.29}, "structure": {"about": "Relaxed in r²SCAN+rVV10, in Å.", "cell": [[9.375, 2.32, 0.0], [-6.697, 6.959, 0.0], [0.0, 0.0, 30.0]], "atoms": ["Rh 0.000 -0.000 7.500", "Rh 1.339 -0.773 9.687", "Rh 2.672 -1.545 11.845", "Rh 3.997 -2.331 14.031", "Rh -1.339 2.320 7.500", "Rh 0.000 1.546 9.687", "Rh 1.339 0.782 11.838", "Rh 2.716 -0.006 13.998", "Rh -2.679 4.639 7.500", "Rh -1.339 3.866 9.687", "Rh -0.002 3.087 11.853", "Rh 1.403 2.310 14.248", "Rh -4.018 6.959 7.500", "Rh -2.679 6.186 9.687", "Rh -1.332 5.408 11.852", "Rh -0.042 4.655 14.164", "Rh 1.339 2.320 7.500", "Rh 2.679 1.546 9.687", "Rh 4.013 0.769 11.839", "Rh 5.364 0.015 13.977", "Rh 0.000 4.639 7.500", "Rh 1.339 3.866 9.687", "Rh 2.672 3.088 11.846", "Rh 4.051 2.317 13.998", "Rh -1.339 6.959 7.500", "Rh 0.000 6.186 9.687", "Rh 1.343 5.402 11.842", "Rh 2.694 4.632 14.006", "Rh 4.018 2.320 7.500", "Rh 5.357 1.546 9.687", "Rh 6.706 0.767 11.843", "Rh 8.009 -0.040 14.018", "Rh 2.679 4.639 7.500", "Rh 4.018 3.866 9.687", "Rh 5.363 3.091 11.841", "Rh 6.660 2.346 14.193", "Rh 1.339 6.959 7.500", "Rh 2.679 6.186 9.687", "Rh 4.011 5.409 11.843", "Rh 5.361 4.625 13.993", "Rh 6.697 2.320 7.500", "Rh 8.036 1.546 9.687", "Rh 9.371 0.773 11.830", "Rh 10.701 -0.061 14.123", "Rh 5.357 4.639 7.500", "Rh 6.697 3.866 9.687", "Rh 8.035 3.101 11.824", "Rh 9.379 2.324 13.983", "Rh 4.018 6.959 7.500", "Rh 5.357 6.186 9.687", "Rh 6.700 5.424 11.846", "Rh 7.998 4.641 14.000", "Si -0.912 4.574 16.283", "Si -0.470 1.847 17.798", "O -1.022 3.116 16.977", "O -2.524 5.009 16.291", "O -0.177 5.488 17.422", "H 1.255 3.889 15.092", "C -0.797 2.021 19.602", "H -0.385 1.184 20.170", "H -0.351 2.941 19.986", "H -1.873 2.059 19.785", "Si 2.183 1.661 16.309", "Si 3.038 -1.194 17.196", "O 2.637 0.068 16.233", "O 1.136 1.727 17.564", "O 3.556 2.316 16.885", "H 0.012 1.533 14.967", "C 3.658 -0.634 18.829", "H 2.835 -0.208 19.407", "H 4.091 -1.461 19.394", "H 4.419 0.135 18.688", "Si -5.973 4.085 16.291", "Si -5.227 1.351 17.544", "O -6.059 2.559 16.863", "O -7.497 4.635 16.576", "O -4.960 4.822 17.371", "H -5.748 5.946 15.038", "C -5.427 1.372 19.374", "H -4.871 0.551 19.833", "H -5.060 2.311 19.794", "H -6.480 1.262 19.643", "Si -2.680 0.247 16.490", "Si -2.061 -2.391 17.613", "O -3.084 -1.188 17.204", "O -3.658 1.406 17.129", "O -1.211 0.549 17.173", "H -1.361 -0.697 14.928", "C -1.481 -2.264 19.355", "H -0.813 -3.094 19.598", "H -0.931 -1.332 19.499", "H -2.319 -2.284 20.055"]}}, "run_times": ["r²SCAN+rVV10 relaxation of a bulk crystal, in the DFT code (4 atoms): 16 s on 8 vCPUs (AMD EPYC).", "r²SCAN+rVV10 relaxation, in the DFT code (52 atoms): 11 s on one H200.", "relaxations with the learned potential PET-MAD and D3, and not DFT (92 atoms): 691 s on 16 vCPUs (AMD EPYC).", "r²SCAN+rVV10 relaxation, in the DFT code, 5 runs (92 atoms): 392 to 710 s each on 16 vCPUs (AMD EPYC)."]}